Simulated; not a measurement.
{"property": "segregation of a dopant, solute or vacancy to a planar fault", "host": "GaAs", "host_structure": "zinc-blende", "fault": "intrinsic stacking fault on (1 1 1)", "guest": "S on a site of As, at a charge of +1", "series": ["Guests on sites of As at the intrinsic stacking fault on (1 1 1) in zinc-blende GaAs"], "definition": "A segregation energy is that of the cell with the guest at a site, less that with it at the reference, 12.7 Å from the fault's middle. A negative one means that the fault binds the guest. The cell has a uniform background of opposite charge, and no free carriers. The record is for this charge alone, which needn't be the stable one. The fault is polar: in r²SCAN an electron's potential energy steps by +0.002 eV across it, as the height rises towards the cation face. So a positive guest lies 0.002 eV higher anywhere below the fault, until free carriers screen the step. Its energies are shifted to count from the crystal on the other side, with the repeated cell's own field taken out. Every method takes r²SCAN's step, so they agree more than they otherwise would. ", "method": "r²SCAN in VASP 6.6.1, with plane waves and PAW, in a fixed periodic cell of 192 sites, in which the faults lie 26 Å apart and the guest 13.9 Å from its images. The learned potential PET-MAD, which knows no charge, relaxed 20 starts, with the guest or its neighbours pushed off each site. r²SCAN relaxed every atom, from each ideal site, shaken and without symmetry. It took the PAW files As, Ga and S, and our own optimiser moved the atoms. Any Bader charges are critic2's, on VASP's grid, and any moments are within the PAW spheres. The plane waves had a cutoff of 350 eV, with Gaussian smearing of 0.01 eV, and energies are taken to zero width. The k-mesh was 2×2×1, shifted off Γ. Each final structure was run with and without spin, unless it had closed shells and a gap of over 0.4 eV, and the lower state kept. HSE06 and PBEsol repeated the main sites as single points on r²SCAN's structures, at 350 and 350 eV. The structures were scaled by 1.002 for PBEsol, which brings the pure host to that functional's own volume. HSE06 began from r²SCAN's spin, at the one k-point (¼, ¼, ¼) and with a coarser grid for the orbitals, and its energies add r²SCAN's change from those to its own mesh and grid. There is no spin–orbit coupling, and no vibration or temperature. Neighbours are listed out to 3.00 Å, or to 1.22 times the nearest one's distance if that is more. The clean fault's and the perfect crystal's values are from smaller cells, with their own meshes and cutoffs. VASP's warning BRMIX is harmless where it comes from starting a charged cell with neutral atoms' densities.", "known_errors": "No segregation energy has been checked against a measurement. Wider or longer cells moved ten guests' energies by 0.003 eV (3%) on average, and at most by 0.019. A search with about three times the starts, and harder shakes, changed one of 32 cases drawn at random by over 0.01 eV: an interstitial H, by 0.08. None of those guests had a lone pair. Any checks and tests that are quoted were made in another program, our DFT code, on like cells. On 33 cases in semiconductors, the two programs' segregation energies differed on average by 0.005 eV (2%) in r²SCAN and 0.004 (2%) in HSE06, and at most by 0.04 of 1.5 eV.", "segregation_energy_on_the_site_nearest_the_fault's_middle_eV": {"r2SCAN": -0.019, "HSE06": -0.016, "PBEsol": -0.02}, "agreement": "The methods agree on the sign. They span 0.004, or 22% of their mean size.", "sites": [{"height_ang": -0.41, "segregation_energy_eV": {"r2SCAN": -0.019, "HSE06": -0.016, "PBEsol": -0.02}, "r2SCAN": {"without_the_guest": {"stacking": "hexagonal", "neighbours_ang": "3 Ga at 2.459, 1 Ga at 2.467"}, "neighbours_ang": "3 Ga at 2.490, 1 Ga at 2.505", "move_off_the_site_ang": 0.0, "bader_charge_e": -0.9, "gap_on_a_mesh_that_misses_the_band_edges_eV": 1.59}}, {"height_ang": 2.88, "segregation_energy_eV": {"r2SCAN": -0.012, "HSE06": -0.012, "PBEsol": -0.012}, "r2SCAN": {"without_the_guest": {"stacking": "hexagonal", "neighbours_ang": "3 Ga at 2.457, 1 Ga at 2.467"}, "neighbours_ang": "3 Ga at 2.490, 1 Ga at 2.500", "move_off_the_site_ang": 0.0, "bader_charge_e": -0.9, "gap_on_a_mesh_that_misses_the_band_edges_eV": 1.61}}, {"height_ang": -3.7, "segregation_energy_eV": {"r2SCAN": -0.002}, "r2SCAN": {"without_the_guest": {"stacking": "cubic", "neighbours_ang": "4 Ga at 2.457"}, "neighbours_ang": "4 Ga at 2.490", "move_off_the_site_ang": 0.01, "bader_charge_e": -0.9, "gap_on_a_mesh_that_misses_the_band_edges_eV": 1.57}}, {"height_ang": -10.25, "segregation_energy_eV": {"r2SCAN": 0.002}, "r2SCAN": {"without_the_guest": {"stacking": "cubic", "neighbours_ang": "4 Ga at 2.456"}, "neighbours_ang": "4 Ga at 2.490", "move_off_the_site_ang": 0.01, "bader_charge_e": -0.9, "gap_on_a_mesh_that_misses_the_band_edges_eV": 1.55}}, {"height_ang": 12.7, "role": "the reference", "stands_at_eV": 0.0, "r2SCAN": {"without_the_guest": {"stacking": "cubic", "neighbours_ang": "4 Ga at 2.456"}, "neighbours_ang": "4 Ga at 2.490", "move_off_the_site_ang": 0.0, "bader_charge_e": -0.9, "gap_on_a_mesh_that_misses_the_band_edges_eV": 1.55}}], "clean_fault_r2SCAN": {"energy_mJ_per_m2": 51.6, "expansion_along_the_normal_ang": 0.034, "volume_for_each_site_ang3": 22.84}, "perfect_crystal_r2SCAN": {"space_group": "F-43m (216)", "unstrained_cell_to_which_the_indices_refer": {"a_ang": 5.672, "b_ang": 5.672, "c_ang": 5.672, "alpha": 90.0, "beta": 90.0, "gamma": 90.0}, "bulk_modulus_at_fixed_shape_and_sites_GPa": 74, "unstrained_gap_on_its_own_denser_mesh_eV": 0.98}, "structures_r2SCAN": {"about": "The atoms are those nearest the guest, in Å from it, with z along the fault's normal.", "cell_ang": [[12.032, -6.947, 0.0], [0.0, 13.893, 0.0], [0.0, 0.0, 26.231]], "at_a_height_of_-0.41_ang": ["S 0.000 0.000 0.000", "Ga 0.001 -2.346 0.834", "Ga 2.033 1.171 0.833", "Ga -2.032 1.173 0.834", "Ga 0.002 -0.001 -2.505", "As -3.996 -0.018 -0.013", "As -1.982 3.469 -0.013", "As 1.985 3.469 -0.014", "As -2.012 -3.454 -0.013", "As 3.998 -0.018 -0.013", "As 2.014 -3.454 -0.013", "As -1.992 1.150 3.286", "As -2.010 1.160 -3.272", "As 1.994 1.150 3.286", "As 0.001 -2.301 3.286", "As 2.013 1.160 -3.272", "As 0.002 -2.323 -3.272", "Ga 0.001 0.000 4.132"], "at_the_reference": ["S 0.000 0.000 0.000", "Ga -2.032 -1.173 0.830", "Ga 0.001 0.000 -2.490", "Ga -0.001 2.347 0.831", "Ga 2.032 -1.174 0.832", "As 1.984 -1.146 3.272", "As -1.989 -1.146 3.271", "As -0.002 2.295 3.271", "As 2.010 3.456 -0.011", "As 3.998 0.014 -0.011", "As -1.989 -3.468 -0.011", "As -2.009 1.159 -3.256", "As -3.998 0.013 -0.011", "As 2.010 1.160 -3.256", "As 0.001 -2.321 -3.256", "As 1.988 -3.469 -0.011", "As -2.011 3.457 -0.011"]}, "run_times": ["r²SCAN relaxation of the perfect crystal, in VASP (2 atoms): 119 s on 16 vCPUs (AMD EPYC).", "r²SCAN relaxation of a fault, with single points of it and of the perfect crystal, in VASP, 2 runs (16 to 28 atoms): 490 to 1,175 s each on 32 vCPUs (AMD EPYC).", "a search of a guest's sites and forms on the learned potential PET-MAD (192 atoms): 66 s on 16 vCPUs (AMD EPYC).", "r²SCAN runs of the wide cell without a guest, in VASP, 2 runs (192 atoms): 514 to 1,644 s each on 32 vCPUs (AMD EPYC).", "r²SCAN relaxation and single point of a guest at one site, in VASP, 5 runs (192 atoms): 1,402 to 2,173 s each on 32 vCPUs (AMD EPYC).", "HSE06 single points on r²SCAN's structures, in VASP, 3 runs (192 atoms): 2,541 to 2,862 s each on 32 vCPUs (AMD EPYC).", "PBEsol search for the perfect crystal's volume, in VASP (2 atoms): 22 s on 16 vCPUs (Intel Xeon).", "PBEsol single points on r²SCAN's structures, in VASP, 3 runs (192 atoms): 278 to 318 s each on 32 vCPUs (AMD EPYC, Intel Xeon)."]}